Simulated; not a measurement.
{"series": "Adsorption of BCl3 on hydroxylated Al₂O₃, beyond DFT", "what_changes": "its form and face", "about": "These values are gathered from the members' own records, and the series may have further members that aren't given here. A pair of members is compared in the methods that have both. The methods disagree on it if two put it in opposite orders, each by more than any stated margin, and it's otherwise too close to tell if one is within that margin. Signs are counted likewise. A percentage is null where the mean size is within the margin. Agreement between methods doesn't show that they're right.", "quantities": [{"quantity": "adsorption energy, in eV", "methods_and_checks": ["Plane-wave PAW DFT, with one adsorbate in a periodic slab's cell. A learned potential proposed the poses, r²SCAN+rVV10 relaxed the best, and the other functionals took its lowest structure, which they relaxed again on metals and left as it was elsewhere, so another form may be lower in them. Each value is for the lowest structure found in which the adsorbate stays whole, counted from the clean slab and the free adsorbate, and is negative for binding. A member that reacted in every start, or in effect in its lowest structure, is missing. Reactions weren't searched for and no barrier was calculated, so a member with no remark on a lower product may be only metastable too. Members can also differ in their cell, as each one's coverage shows, and unlike surfaces in their slab's thickness and in how fully they're ended. The methods beyond DFT are single points on r²SCAN+rVV10's structures. The RPA takes the whole slab and PBEsol's orbitals, and rSE adds renormalised single excitations. A CCSD(T)-corrected value is RPA+rSE's on the slab, or failing that r²SCAN+rVV10's, plus CCSD(T)'s difference from it on a capped cluster."], "members": [{"member": "hydroxylated α-Al₂O₃(0001), with 15.3 bridging OH per nm²", "note": "0.7 per nm²; B bonded to the surface's O at 1.47 Å, hydrogen-bonded, with 1 Al–O bond of the slab opened; in r²SCAN+rVV10 its class is unchecked against measurements; in RPA+rSE its class is unchecked against measurements", "RPA+rSE": -1.35, "RPA": -1.22, "r²SCAN+rVV10": -1.49, "rev-vdW-DF2": -1.41, "RPBE-D3": -1.31, "HSE06-D3": -1.65, "ωB97M-V": -1.53}, {"member": "amorphous Al₂O₃ with 7.2 OH per nm²", "note": "0.9 per nm²; B bonded to the surface's O at 1.49 Å, hydrogen-bonded, with 1 O–H bond of the slab opened, reaching below the outermost atoms; counted from a metastable form of the clean slab; in r²SCAN+rVV10 its class is unchecked against measurements; in RPA+rSE its class is unchecked against measurements", "RPA+rSE": -1.75, "RPA": -1.64, "r²SCAN+rVV10": -1.87, "rev-vdW-DF2": -1.59, "RPBE-D3": -1.48, "HSE06-D3": -1.97, "ωB97M-V": -1.99}], "agreement": {"margin": 0.05, "all methods": {"on_each_member's_sign": {"agree": 2, "disagree": 0}, "on_each_pair's_order": {"agree": 1, "disagree": 0}}, "RPA against RPA+rSE": {"on_each_member's_sign": {"agree": 2, "disagree": 0}, "on_each_pair's_order": {"agree": 1, "disagree": 0}, "mean_difference": 0.12, "mean_absolute_difference_as_percent_of_the_mean_size": 7.7, "mean_absolute_difference_in_changes_between_members_as_percent_of_their_mean_size": 5.0}, "r²SCAN+rVV10 against RPA+rSE": {"on_each_member's_sign": {"agree": 2, "disagree": 0}, "on_each_pair's_order": {"agree": 1, "disagree": 0}, "mean_difference": -0.13, "mean_absolute_difference_as_percent_of_the_mean_size": 8.4, "mean_absolute_difference_in_changes_between_members_as_percent_of_their_mean_size": 5.0}, "rev-vdW-DF2 against RPA+rSE": {"on_each_member's_sign": {"agree": 2, "disagree": 0}, "on_each_pair's_order": {"agree": 1, "disagree": 0}, "mean_difference": 0.05, "mean_absolute_difference_as_percent_of_the_mean_size": 7.1, "mean_absolute_difference_in_changes_between_members_as_percent_of_their_mean_size": 55.0}, "RPBE-D3 against RPA+rSE": {"on_each_member's_sign": {"agree": 2, "disagree": 0}, "on_each_pair's_order": {"agree": 1, "disagree": 0}, "mean_difference": 0.155, "mean_absolute_difference_as_percent_of_the_mean_size": 10.0, "mean_absolute_difference_in_changes_between_members_as_percent_of_their_mean_size": 57.5}, "HSE06-D3 against RPA+rSE": {"on_each_member's_sign": {"agree": 2, "disagree": 0}, "on_each_pair's_order": {"agree": 1, "disagree": 0}, "mean_difference": -0.26, "mean_absolute_difference_as_percent_of_the_mean_size": 16.8, "mean_absolute_difference_in_changes_between_members_as_percent_of_their_mean_size": 20.0}, "ωB97M-V against RPA+rSE": {"on_each_member's_sign": {"agree": 2, "disagree": 0}, "on_each_pair's_order": {"agree": 1, "disagree": 0}, "mean_difference": -0.21, "mean_absolute_difference_as_percent_of_the_mean_size": 13.5, "mean_absolute_difference_in_changes_between_members_as_percent_of_their_mean_size": 15.0}}}]}